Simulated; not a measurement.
{"material": "Pnma SnS(100) on F-43m BeTe(110)", "family": "junctions of semiconductors and insulators", "design": {"substrate": "BeTe", "film": "SnS", "fit": 1}, "method": "One abrupt interface between two stoichiometric slabs in vacuum, at 0 K, with the film strained to the substrate. Indices are on the axes of each space group's standard setting. Each crystal was relaxed beforehand in r²SCAN+rVV10 in VASP. The learned potential PET-MAD ranked its faces and endings, and with D3 chose the arrangement, and but for magnetic metals and some other magnets set the film's thinning and inner displacements and each slab's far face, which DFT holds as they are. r²SCAN+rVV10 in our DFT code (PAW, 480 eV, dipole correction) relaxed up to 6 Å on each side of the interface, and the same atoms of each slab alone, for up to three pairs of endings. The values are those of the pair with the highest work of separation less the cost of its two cuts, which is the potential's. Band edges are those of the unstrained bulk crystals in HSE06, plus any spin–orbit shift, lined up by the atoms' potentials in each slab's middle, and followed to the interface along any field there. The spin–orbit shifts of BeTe and SnS are from r²SCAN in VASP.", "check_against_measurements": {"summary": "The valence offsets were compared with published measurements on 103 pairs, whatever face was measured, and the conduction offsets on 40, many of them derived from measured gaps. They were 0.91 and 0.93 eV off (root mean square). Half of the valence offsets were within 0.38 eV, but 19 missed by over 1 eV, and the worst by 3.9 eV. Sorted afterwards, those with a face that is said to be made neutral by a partly filled plane, or with a warning of a field, did no better than predicting no change, and those with a gap of over 6 eV were about 1.2 eV off. The work and the dipole are unchecked. About a fifth of the library was added after this comparison: most of its magnets, ordered alloys and semimetals, every crystal of over 24 atoms, and those with Pr, Nd or a noble gas.", "properties": {"valence offset": {"bar": "missed, with a mean error in a change of 0.92 eV, against a bar of 0.35 and 1.76 for predicting no change", "least_change_taken_as_resolved": "0.95 eV"}, "conduction offset": {"bar": "missed, with a mean error in a change of 0.70 eV, against a bar of 0.35 and 1.42 for predicting no change", "least_change_taken_as_resolved": "0.95 eV"}}}, "known_limit": "Our DFT code often warns that a k-mesh, which is shifted off Γ, lacks the crystal's symmetry. For 107 bulk crystals with that warning, the HSE06 gaps were within 0.1 eV of VASP's. Its effect on the slabs is untested.", "warnings": ["Nothing tests how far the two crystals would react in time, or whether this interface could be grown. Other faces, endings or oxygen contents can give very different values."], "caution": "Some of these results are doubtful; see the notes after them.", "substrate": {"formula": "BeTe", "space_group": "F-43m", "lattice_lengths_A": [5.645, 5.645, 5.645], "face": "(110)", "cells_in_the_ending": 1, "outer_planes_before_relaxing": "BeTe, BeTe at 2.0 Å", "on_the_relaxed_bare_face": "each element's outermost atom lies at a depth of 0.0 Å for Te and 0.6 Å for Be", "hse06_gap_eV": 2.38, "r2scan_rvv10_gap_without_spin_orbit_coupling_eV": 2.3, "spin_orbit_coupling_included": true, "bare_ionisation_energy_eV": 5.42, "bare_electron_affinity_eV": 3.03}, "film": {"formula": "SnS", "space_group": "Pnma", "lattice_lengths_A": [11.164, 3.962, 4.426], "face": "(100)", "cells_in_the_ending": 1, "outer_planes_before_relaxing": "Sn, S at 0.3 Å, S at 2.6 Å, Sn at 2.9 Å", "on_the_relaxed_bare_face": "each element's outermost atom lies at a depth of 0.0 Å for Sn and 0.4 Å for S", "note": "The lattice lengths are the unstrained crystal's, and the bare levels the strained film's.", "hse06_gap_eV": 1.13, "r2scan_rvv10_gap_without_spin_orbit_coupling_eV": 1.05, "spin_orbit_coupling_included": true, "bare_ionisation_energy_eV": 4.74, "bare_electron_affinity_eV": 3.61}, "fit": "5 cells of SnS(100) on 4 of BeTe(110), with [010] along [1-10], in 90.1 Å² and 160 atoms; the film is strained by +2.0% and +0.7% in the plane and −0.9% along its normal", "values": {"valence_offset_eV": 0.66, "conduction_offset_eV": -0.6, "work_of_separation_J_per_m2": 0.25, "shortest_distance_across_A": 3.68, "interface_dipole_eV": -0.02, "alignment": "straddling (type I), with the lower conduction edge in SnS and the higher valence edge in SnS"}, "standard_errors": {}, "definitions": {"valence_offset_eV": "The film's valence edge less the substrate's.", "conduction_offset_eV": "The film's conduction edge less the substrate's.", "work_of_separation_J_per_m2": "The energy to part the interface into two relaxed slabs, with the film still strained.", "shortest_distance_across_A": "The shortest distance between an atom of the substrate and one of the film.", "interface_dipole_eV": "How far joining raises the film's levels against the substrate's, from where a common vacuum level puts them."}, "search": ["the learned potential PET-MAD, with D3's dispersion, relaxed 32 placings, and has a work of separation of 0.24 J/m² for this one", "BeTe ends, before relaxing and in one cell of its face, in BeTe, BeTe at 2.0 Å", "SnS ends, before relaxing and in one cell of its face, in Sn, S at 0.3 Å, S at 2.6 Å, Sn at 2.9 Å"], "other_endings": [], "bonding": "shortest distance across 3.68 Å (S–Te, the film's atom first); contacts within 1.17 times their covalent radii and 0.7 Å of both atoms' shortest: none", "structure": {"cell_A": [[3.992, 0.0, 0.0], [0.0, 22.579, 0.0], [0.0, 0.0, 56.0]], "symbols": "Be Te Be Te Be Te Be Te Be Te Be Te Be Te Be Te Be Te Be Te Be Te Be Te Be Te Be Te Be Te Be Te Be Te Be Te Be Te Be Te Be Te Be Te Be Te Be Te Be Te Be Te Be Te Be Te Be Te Be Te Be Te Be Te Be Te Be Te Be Te Be Te Be Te Be Te Be Te Be Te Sn S S Sn Sn S S Sn Sn S S Sn Sn S S Sn Sn S S Sn Sn S S Sn Sn S S Sn Sn S S Sn Sn S S Sn Sn S S Sn Sn S S Sn Sn S S Sn Sn S S Sn Sn S S Sn Sn S S Sn Sn S S Sn Sn S S Sn Sn S S Sn Sn S S Sn Sn S S Sn", "substrate_atoms": 80, "positions_from_the_learned_potential_A": [[2.0, 2.41, 8.13], [0.01, 1.3, 7.49], [0.0, 0.01, 9.57], [2.0, 4.24, 9.65], [2.0, 2.81, 11.64], [0.0, 1.4, 11.62], [0.0, 0.0, 13.61], [2.0, 4.23, 13.61], [2.0, 2.82, 15.61], [0.0, 1.41, 15.61], [0.0, 0.0, 17.6], [2.0, 4.23, 17.6], [2.0, 2.82, 19.6], [0.0, 1.41, 19.6], [3.99, 22.57, 21.57], [2.0, 4.22, 21.6], [2.0, 2.83, 23.62], [0.01, 1.42, 23.57], [0.01, 22.2, 25.09], [2.0, 4.11, 25.72], [2.0, 8.06, 8.13], [0.01, 6.95, 7.49], [0.0, 5.66, 9.57], [2.0, 9.88, 9.65], [2.0, 8.46, 11.64], [0.0, 7.04, 11.62], [0.0, 5.64, 13.61], [2.0, 9.88, 13.61], [2.0, 8.47, 15.61], [0.0, 7.06, 15.61], [0.0, 5.64, 17.6], [2.0, 9.88, 17.6], [2.0, 8.47, 19.6], [0.0, 7.06, 19.6], [0.0, 5.63, 21.56], [2.0, 9.87, 21.6], [1.99, 8.46, 23.61], [3.99, 7.04, 23.58], [3.99, 5.23, 25.1], [2.0, 9.75, 25.69], [2.0, 13.7, 8.13], [0.01, 12.59, 7.49], [0.0, 11.3, 9.57], [2.0, 15.53, 9.65], [2.0, 14.1, 11.64], [0.0, 12.69, 11.62], [0.0, 11.29, 13.61], [2.0, 15.52, 13.61], [2.0, 14.11, 15.61], [0.0, 12.7, 15.61], [0.0, 11.29, 17.6], [2.0, 15.52, 17.6], [2.0, 14.11, 19.6], [0.0, 12.7, 19.6], [0.0, 11.28, 21.57], [2.0, 15.51, 21.6], [1.99, 14.12, 23.62], [3.99, 12.7, 23.58], [3.99, 10.89, 25.1], [1.99, 15.44, 25.69], [2.0, 19.35, 8.13], [0.01, 18.24, 7.49], [0.0, 16.95, 9.57], [2.0, 21.17, 9.65], [2.0, 19.75, 11.64], [0.0, 18.33, 11.62], [0.0, 16.93, 13.61], [2.0, 21.17, 13.61], [2.0, 19.76, 15.61], [0.0, 18.35, 15.61], [0.0, 16.93, 17.6], [2.0, 21.17, 17.6], [2.0, 19.76, 19.6], [0.0, 18.35, 19.6], [0.0, 16.93, 21.57], [1.99, 21.16, 21.59], [1.99, 19.78, 23.62], [3.99, 18.37, 23.56], [3.99, 16.56, 25.08], [2.0, 21.08, 25.7], [2.03, 16.78, 48.51], [0.03, 18.51, 48.16], [2.03, 16.26, 45.96], [0.03, 19.06, 45.62], [2.03, 17.91, 42.97], [0.04, 20.73, 42.62], [2.03, 18.46, 40.39], [0.03, 20.16, 40.04], [2.03, 16.83, 37.44], [0.04, 18.53, 37.09], [2.03, 16.28, 34.85], [0.04, 19.1, 34.51], [2.02, 17.94, 31.84], [0.03, 20.74, 31.52], [2.01, 18.44, 29.29], [0.02, 20.19, 28.94], [2.03, 12.26, 48.51], [0.03, 13.99, 48.16], [2.03, 11.74, 45.96], [0.03, 14.54, 45.62], [2.03, 13.4, 42.97], [0.04, 16.21, 42.62], [2.03, 13.95, 40.39], [0.03, 15.65, 40.04], [2.03, 12.32, 37.44], [0.04, 14.02, 37.09], [2.03, 11.76, 34.85], [0.04, 14.58, 34.51], [2.02, 13.45, 31.87], [0.03, 16.22, 31.56], [2.03, 13.95, 29.34], [0.03, 15.68, 28.99], [2.03, 7.75, 48.51], [0.03, 9.47, 48.16], [2.03, 7.23, 45.96], [0.03, 10.02, 45.62], [2.03, 8.88, 42.97], [0.04, 11.7, 42.62], [2.03, 9.43, 40.39], [0.03, 11.13, 40.04], [2.03, 7.8, 37.44], [0.04, 9.5, 37.09], [2.03, 7.25, 34.85], [0.04, 10.06, 34.51], [2.02, 8.94, 31.9], [0.03, 11.72, 31.53], [2.03, 9.48, 29.38], [0.04, 11.19, 28.98], [2.03, 3.23, 48.51], [0.03, 4.96, 48.16], [2.03, 2.71, 45.96], [0.03, 5.51, 45.62], [2.03, 4.36, 42.97], [0.04, 7.18, 42.62], [2.03, 4.92, 40.39], [0.03, 6.62, 40.04], [2.03, 3.28, 37.44], [0.04, 4.99, 37.09], [2.03, 2.73, 34.85], [0.04, 5.55, 34.51], [2.02, 4.4, 31.87], [0.03, 7.22, 31.52], [2.03, 4.98, 29.36], [0.03, 6.7, 28.96], [2.03, 21.29, 48.51], [0.03, 0.44, 48.16], [2.03, 20.77, 45.96], [0.03, 0.99, 45.62], [2.03, 22.43, 42.97], [0.04, 2.66, 42.62], [2.03, 0.4, 40.39], [0.03, 2.1, 40.04], [2.03, 21.35, 37.44], [0.04, 0.47, 37.09], [2.03, 20.8, 34.85], [0.04, 1.03, 34.51], [2.02, 22.46, 31.82], [0.03, 2.7, 31.5], [2.02, 0.43, 29.28], [0.02, 2.17, 28.92]], "relaxed_positions_A": [[2.0, 2.41, 8.13], [0.01, 1.3, 7.49], [0.0, 0.01, 9.57], [2.0, 4.24, 9.65], [2.0, 2.81, 11.64], [0.0, 1.4, 11.62], [0.0, 0.0, 13.61], [2.0, 4.23, 13.61], [2.0, 2.82, 15.61], [0.0, 1.41, 15.61], [0.0, 0.0, 17.6], [2.0, 4.23, 17.6], [2.0, 2.82, 19.6], [0.0, 1.41, 19.6], [3.99, 22.58, 21.58], [2.0, 4.22, 21.6], [2.0, 2.85, 23.64], [0.0, 1.43, 23.57], [0.0, 22.21, 25.11], [2.0, 4.12, 25.73], [2.0, 8.06, 8.13], [0.01, 6.95, 7.49], [0.0, 5.66, 9.57], [2.0, 9.88, 9.65], [2.0, 8.46, 11.64], [0.0, 7.04, 11.62], [0.0, 5.64, 13.61], [2.0, 9.88, 13.61], [2.0, 8.47, 15.61], [0.0, 7.06, 15.61], [0.0, 5.64, 17.6], [2.0, 9.88, 17.6], [2.0, 8.47, 19.6], [0.0, 7.06, 19.6], [0.0, 5.64, 21.58], [2.0, 9.87, 21.6], [2.0, 8.46, 23.62], [3.99, 7.05, 23.58], [3.99, 5.26, 25.14], [2.0, 9.74, 25.7], [2.0, 13.7, 8.13], [0.01, 12.59, 7.49], [0.0, 11.3, 9.57], [2.0, 15.53, 9.65], [2.0, 14.1, 11.64], [0.0, 12.69, 11.62], [0.0, 11.29, 13.61], [2.0, 15.52, 13.61], [2.0, 14.11, 15.61], [0.0, 12.7, 15.61], [0.0, 11.29, 17.6], [2.0, 15.52, 17.6], [2.0, 14.11, 19.6], [0.0, 12.7, 19.6], [0.0, 11.28, 21.58], [2.0, 15.51, 21.6], [2.0, 14.11, 23.63], [3.99, 12.7, 23.59], [3.99, 10.9, 25.15], [2.0, 15.43, 25.69], [2.0, 19.35, 8.13], [0.01, 18.24, 7.49], [0.0, 16.95, 9.57], [2.0, 21.17, 9.65], [2.0, 19.75, 11.64], [0.0, 18.33, 11.62], [0.0, 16.93, 13.61], [2.0, 21.17, 13.61], [2.0, 19.76, 15.61], [0.0, 18.35, 15.61], [0.0, 16.93, 17.6], [2.0, 21.17, 17.6], [2.0, 19.76, 19.6], [0.0, 18.35, 19.6], [0.0, 16.93, 21.58], [2.0, 21.16, 21.6], [2.0, 19.78, 23.64], [3.99, 18.37, 23.57], [3.99, 16.57, 25.11], [2.0, 21.08, 25.72], [2.02, 16.81, 48.51], [0.02, 18.54, 48.16], [2.02, 16.29, 45.96], [0.02, 19.09, 45.61], [2.02, 17.95, 42.97], [0.02, 20.76, 42.61], [2.02, 18.5, 40.39], [0.02, 20.2, 40.04], [2.02, 16.87, 37.43], [0.02, 18.57, 37.08], [2.02, 16.31, 34.85], [0.03, 19.13, 34.5], [2.02, 17.95, 31.87], [0.02, 20.74, 31.52], [2.02, 18.45, 29.3], [0.02, 20.19, 28.98], [2.02, 12.3, 48.51], [0.02, 14.02, 48.16], [2.02, 11.78, 45.96], [0.02, 14.57, 45.61], [2.02, 13.43, 42.97], [0.02, 16.25, 42.61], [2.02, 13.98, 40.39], [0.02, 15.68, 40.04], [2.02, 12.35, 37.43], [0.02, 14.05, 37.08], [2.02, 11.8, 34.85], [0.03, 14.61, 34.5], [2.02, 13.44, 31.9], [0.03, 16.21, 31.56], [2.02, 13.95, 29.35], [0.03, 15.69, 29.01], [2.02, 7.78, 48.51], [0.02, 9.51, 48.16], [2.02, 7.26, 45.96], [0.02, 10.06, 45.61], [2.02, 8.91, 42.97], [0.02, 11.73, 42.61], [2.02, 9.47, 40.39], [0.02, 11.17, 40.04], [2.02, 7.83, 37.43], [0.02, 9.54, 37.08], [2.02, 7.28, 34.85], [0.03, 10.1, 34.5], [2.02, 8.93, 31.91], [0.03, 11.71, 31.52], [2.03, 9.48, 29.37], [0.03, 11.19, 28.99], [2.02, 3.27, 48.51], [0.02, 4.99, 48.16], [2.02, 2.74, 45.96], [0.02, 5.54, 45.61], [2.02, 4.4, 42.97], [0.02, 7.21, 42.61], [2.02, 4.95, 40.39], [0.02, 6.65, 40.04], [2.02, 3.32, 37.43], [0.02, 5.02, 37.08], [2.02, 2.77, 34.85], [0.03, 5.58, 34.5], [2.02, 4.41, 31.89], [0.03, 7.22, 31.48], [2.03, 4.97, 29.34], [0.03, 6.68, 28.95], [2.02, 21.33, 48.51], [0.02, 0.48, 48.16], [2.02, 20.81, 45.96], [0.02, 1.03, 45.61], [2.02, 22.46, 42.97], [0.02, 2.7, 42.61], [2.02, 0.44, 40.39], [0.02, 2.14, 40.04], [2.02, 21.38, 37.43], [0.02, 0.51, 37.08], [2.02, 20.83, 34.85], [0.03, 1.07, 34.5], [2.02, 22.47, 31.85], [0.03, 2.69, 31.49], [2.02, 0.43, 29.28], [0.02, 2.16, 28.94]], "largest_force_eV_per_A": 0.051}, "notes_on_the_results": {"warnings": ["The comparison with measurements had no search of the whole zone, and took every spin–orbit shift from r²SCAN, so it doesn't test how the edges of SnS are found here."]}, "run_times": ["structure search with the learned potential PET-MAD and D3 (160 atoms): 246 s on 16 vCPUs (AMD EPYC).", "r²SCAN+rVV10 potentials and edges of a bulk crystal in our DFT code, 2 runs (2 to 8 atoms): 4 to 8 s each on 16 vCPUs (AMD EPYC, Intel Xeon).", "HSE06 band edges of a bulk crystal in our DFT code, 2 runs (2 to 8 atoms): 6 to 20 s each on 16 vCPUs (Intel Xeon).", "r²SCAN+rVV10 relaxation of a slab in our DFT code, 3 runs (80 to 160 atoms): 52 to 573 s each on 16 vCPUs (AMD EPYC).", "r²SCAN+rVV10 single point of a slab in our DFT code, 3 runs (80 to 160 atoms): 85 to 256 s each on 16 vCPUs (AMD EPYC, Intel Xeon).", "HSE06 band edges of BeTe, at listed points and over the zone, in our DFT code (2 atoms): 6 s on 16 vCPUs (Intel Xeon).", "HSE06 band edges of SnS, at listed points and over the zone, in our DFT code (8 atoms): 13 s on 16 vCPUs (AMD EPYC)."]}